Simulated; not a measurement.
{"material": "P-3m1 Ta₂C(0001) on R-3m B₆P(01-12)", "family": "metals on semiconductors and insulators", "design": {"substrate": "B6P", "film": "Ta2C", "fit": 1}, "method": "One abrupt interface between two stoichiometric slabs in vacuum, at 0 K, with the film strained to the substrate. Indices are on the axes of each space group's standard setting. Each crystal was relaxed beforehand in r²SCAN+rVV10 in VASP. The learned potential PET-MAD ranked its faces and endings, and with D3 chose the arrangement, and but for magnetic metals and some other magnets set the film's thinning and inner displacements and each slab's far face, which DFT holds as they are. r²SCAN+rVV10 in our DFT code (PAW, 480 eV, dipole correction) relaxed up to 6 Å on each side of the interface, and the same atoms of each slab alone, for up to three pairs of endings. The values are those of the pair with the highest work of separation less the cost of its two cuts, which is the potential's less what the bare slabs gain in DFT. Band edges are those of the unstrained bulk crystals in HSE06, plus any spin–orbit shift from r²SCAN in VASP, lined up by the atoms' potentials in each slab's middle, and followed to the interface along any field there.", "check_against_measurements": {"summary": "The barriers were compared with published measurements on 249 pairs, whatever face was measured and with a pair's two barriers related by its measured gap, and were 0.45 eV off for electrons and 0.53 for holes (root mean square), with the largest misses on wide gaps. Their differences between two substrates under one metal beat predicting none, though for electrons only narrowly without the gaps of over 5 eV, but those between two metals on one substrate didn't: they were 0.44 eV off against 0.38, though 70% of those measured at 0.2 eV or more had the right sign. The works were compared with those of 62 pairs, mostly from liquid drops on ceramics or glass and then raised by 28% (the median by which the solid metals' calculated surface energies exceed their liquids' measured surface tensions), and were 0.76 J/m² too high on average, most of all on nitrides, SiC and diamond, and their differences were worse than predicting none (1.04 against 0.54 J/m²). The dipole is unchecked. Where two metals' barriers were calculated to differ by 0.65 eV or more, the measured difference was typically a third of that, so a ranking of metals is the calculation's, and may not hold in real contacts. The 25 electron barriers that were calculated at 0.6 eV or less, with 1.5 eV or more for holes, were 0.5 eV too low on average. About a fifth of the library was added after this comparison: most of its magnets, ordered alloys and semimetals, every crystal of over 24 atoms, and those with Pr, Nd or a noble gas. Eleven electron barriers with those metals, seven of them Cr's, were then 0.77 eV off, or 0.43 without Cr on BN, which was 2.2 eV too low. Three more were stopped unfinished.", "properties": {"electron barrier": {"bar": "missed, with an error in a change of substrate of 0.63 eV, against a bar of 0.40 and 1.31 for predicting no change", "least_change_taken_as_resolved": "0.65 eV"}, "hole barrier": {"bar": "missed, with an error in a change of substrate of 0.80 eV, against a bar of 0.40 and 1.71 for predicting no change", "least_change_taken_as_resolved": "0.8 eV"}}, "failed": {"a barrier's change between two metals on one substrate": "an error of 0.44 eV, against a bar of 0.40 and 0.38 for predicting no change", "work of separation": "an error in a change of 1.04 J/m², against a bar of 0.45 and 0.54 for predicting no change"}}, "known_limit": "Against measurements of liquid metals on crystals with a gap, this method's works of separation did worse than predicting no change. They are those of ideal, clean faces, and can be many times the measured ones, above all on diamond, SiC and nitrides.", "warnings": ["Nothing tests how far the two crystals would react in time, or whether this interface could be grown. Other faces, endings or oxygen contents can give very different values."], "substrate": {"formula": "B6P", "space_group": "R-3m", "lattice_lengths_A": [5.972, 5.972, 11.814], "face": "(01-12)", "cells_in_the_ending": 1, "outer_planes_before_relaxing": "B₃, P at 0.7 Å, B₃ at 1.1 Å, B₃ at 1.7 Å", "on_the_relaxed_bare_face": "each element's outermost atom lies at a depth of 0.0 Å for B and 0.4 Å for P", "hse06_gap_eV": 3.2, "r2scan_rvv10_gap_without_spin_orbit_coupling_eV": 2.64, "spin_orbit_coupling_included": false, "bare_ionisation_energy_eV": 6.59, "bare_electron_affinity_eV": 3.39}, "film": {"formula": "Ta2C", "space_group": "P-3m1", "lattice_lengths_A": [3.103, 3.103, 4.935], "face": "(0001)", "cells_in_the_ending": 1, "outer_planes_before_relaxing": "Ta, C at 1.3 Å, Ta at 2.5 Å", "on_the_relaxed_bare_face": "each element's outermost atom lies at a depth of 0.0 Å for Ta and 1.3 Å for C", "note": "The lattice lengths are the unstrained crystal's, and the bare levels the strained film's.", "bare_work_function_eV": 5.07}, "fit": "4 cells of Ta₂C(0001) on 1 of B₆P(01-12), with [1-100] along [01-1-1], in 31.3 Å² and 106 atoms; the film is strained by −2.6% and −3.8% in the plane and +2.3% along its normal", "values": {"electron_barrier_eV": 1.13, "hole_barrier_eV": 2.08, "work_of_separation_J_per_m2": 5.03, "shortest_distance_across_A": 2.34, "interface_dipole_eV": 0.56}, "standard_errors": {}, "definitions": {"electron_barrier_eV": "The substrate's conduction edge less the Fermi level.", "hole_barrier_eV": "The Fermi level less the substrate's valence edge.", "work_of_separation_J_per_m2": "The energy to part the interface into two relaxed slabs, with the film still strained.", "shortest_distance_across_A": "The shortest distance between an atom of the substrate and one of the film.", "interface_dipole_eV": "How far joining raises the film's levels against the substrate's, from where a common vacuum level puts them."}, "search": ["the learned potential PET-MAD, with D3's dispersion, relaxed 32 placings, and has a work of separation of 5.48 J/m² for this one", "B₆P ends, before relaxing and in one cell of its face, in B₃, P at 0.7 Å, B₃ at 1.1 Å, B₃ at 1.7 Å", "Ta₂C ends, before relaxing and in one cell of its face, in Ta, C at 1.3 Å, Ta at 2.5 Å"], "other_endings": [], "bonding": "shortest distance across 2.34 Å (Ta–B, the film's atom first); contacts within 1.17 times their covalent radii and 0.7 Å of both atoms' shortest: Ta–B 25.6 per nm² at 2.34–2.76 Å, Ta–P 9.6 per nm² at 2.58–2.95 Å", "structure": {"cell_A": [[5.234, 0.0, 0.0], [0.0, 5.972, 0.0], [0.0, 0.0, 46.08]], "symbols": "B B B P B B B B B B P B B B B B B P B B B B B B P B B B B B B P B B B B B B P B B B B B B P B B B B B B P B B B B B B P B B B B B B P B B B Ta C Ta Ta C Ta Ta C Ta Ta C Ta Ta C Ta Ta C Ta Ta C Ta Ta C Ta Ta C Ta Ta C Ta Ta C Ta Ta C Ta", "substrate_atoms": 70, "positions_from_the_learned_potential_A": [[3.92, 2.99, 6.74], [0.07, 2.18, 6.86], [0.07, 3.8, 6.86], [2.77, 0.0, 7.1], [3.85, 1.52, 7.61], [3.85, 4.46, 7.62], [1.21, 2.99, 7.94], [2.89, 2.99, 8.11], [0.22, 4.43, 8.43], [0.23, 1.54, 8.43], [1.27, 0.0, 8.75], [3.98, 3.92, 9.32], [3.98, 2.05, 9.32], [0.23, 2.99, 9.45], [2.07, 0.0, 10.48], [3.54, 5.03, 10.58], [3.55, 0.94, 10.58], [1.08, 2.98, 11.16], [2.08, 4.58, 11.51], [2.08, 1.39, 11.51], [4.62, 0.0, 11.8], [1.11, 0.0, 12.0], [3.65, 1.39, 12.28], [3.65, 4.58, 12.28], [4.64, 2.99, 12.64], [2.18, 0.94, 13.22], [2.18, 5.03, 13.22], [3.67, 0.0, 13.33], [0.23, 2.99, 14.36], [1.72, 2.05, 14.47], [1.72, 3.92, 14.47], [4.5, 0.0, 15.05], [0.25, 1.59, 15.4], [0.25, 4.38, 15.4], [2.79, 2.99, 15.69], [4.51, 2.99, 15.89], [1.82, 4.38, 16.17], [1.82, 1.59, 16.17], [2.81, 0.0, 16.53], [0.35, 3.92, 17.11], [0.35, 2.05, 17.11], [1.84, 2.99, 17.22], [3.64, 0.0, 18.25], [5.13, 5.03, 18.36], [5.13, 0.94, 18.36], [2.67, 2.99, 18.94], [3.66, 4.58, 19.3], [3.66, 1.39, 19.3], [0.97, 0.0, 19.58], [2.69, 0.0, 19.78], [5.23, 1.39, 20.06], [5.23, 4.58, 20.06], [0.99, 2.98, 20.41], [3.76, 0.94, 21.0], [3.76, 5.03, 21.0], [0.01, 5.97, 21.1], [1.84, 2.98, 22.12], [3.32, 2.04, 22.25], [3.32, 3.93, 22.25], [0.86, 5.97, 22.79], [1.84, 1.57, 23.17], [1.84, 4.4, 23.17], [4.38, 2.98, 23.42], [0.86, 2.98, 23.65], [3.42, 4.41, 24.0], [3.42, 1.56, 24.01], [4.5, 5.97, 24.47], [1.9, 3.92, 24.84], [1.9, 2.05, 24.84], [3.51, 2.98, 24.94], [2.56, 0.01, 39.34], [1.68, 4.49, 38.03], [3.42, 4.49, 36.73], [2.54, 0.01, 34.28], [1.67, 4.49, 32.99], [3.41, 4.49, 31.7], [2.54, 0.0, 29.26], [1.64, 4.49, 27.98], [3.38, 4.48, 26.68], [2.56, 3.0, 39.34], [1.68, 1.5, 38.03], [3.42, 1.5, 36.73], [2.54, 2.99, 34.28], [1.67, 1.5, 32.99], [3.41, 1.5, 31.7], [2.52, 2.99, 29.26], [1.64, 1.49, 27.98], [3.38, 1.5, 26.69], [5.17, 1.5, 39.34], [4.3, 0.01, 38.03], [0.81, 0.01, 36.73], [5.16, 1.5, 34.28], [4.28, 0.01, 32.99], [0.79, 0.01, 31.7], [5.15, 1.49, 29.27], [4.3, 0.0, 27.97], [0.77, 0.0, 26.6], [5.17, 4.49, 39.34], [4.3, 2.99, 38.03], [0.81, 2.99, 36.73], [5.16, 4.49, 34.28], [4.28, 2.99, 32.99], [0.79, 2.99, 31.7], [5.15, 4.49, 29.27], [4.26, 2.99, 28.0], [0.77, 2.99, 26.71]], "relaxed_positions_A": [[3.92, 2.99, 6.74], [0.07, 2.18, 6.86], [0.07, 3.8, 6.86], [2.77, 0.0, 7.1], [3.85, 1.52, 7.61], [3.85, 4.46, 7.62], [1.21, 2.99, 7.94], [2.89, 2.99, 8.11], [0.22, 4.43, 8.43], [0.23, 1.54, 8.43], [1.27, 0.0, 8.75], [3.98, 3.92, 9.32], [3.98, 2.05, 9.32], [0.23, 2.99, 9.45], [2.07, 0.0, 10.48], [3.54, 5.03, 10.58], [3.55, 0.94, 10.58], [1.08, 2.98, 11.16], [2.08, 4.58, 11.51], [2.08, 1.39, 11.51], [4.62, 0.0, 11.8], [1.11, 0.0, 12.0], [3.65, 1.39, 12.28], [3.65, 4.58, 12.28], [4.64, 2.99, 12.64], [2.18, 0.94, 13.22], [2.18, 5.03, 13.22], [3.67, 0.0, 13.33], [0.23, 2.99, 14.36], [1.72, 2.05, 14.47], [1.72, 3.92, 14.47], [4.5, 0.0, 15.05], [0.25, 1.59, 15.4], [0.25, 4.38, 15.4], [2.79, 2.99, 15.69], [4.51, 2.99, 15.89], [1.82, 4.38, 16.17], [1.82, 1.59, 16.17], [2.81, 0.0, 16.53], [0.35, 3.92, 17.11], [0.35, 2.05, 17.11], [1.84, 2.99, 17.22], [3.64, 0.0, 18.25], [5.13, 5.03, 18.36], [5.13, 0.94, 18.36], [2.67, 2.99, 18.94], [3.66, 4.58, 19.3], [3.66, 1.39, 19.3], [0.97, 0.0, 19.58], [2.69, 0.0, 19.78], [5.23, 1.39, 20.06], [5.23, 4.58, 20.06], [0.99, 2.99, 20.42], [3.76, 0.93, 21.01], [3.76, 5.04, 21.01], [0.03, 5.97, 21.11], [1.84, 2.99, 22.14], [3.32, 2.04, 22.27], [3.32, 3.93, 22.27], [0.85, 5.97, 22.81], [1.84, 1.57, 23.18], [1.84, 4.4, 23.18], [4.38, 2.99, 23.46], [0.85, 2.99, 23.64], [3.42, 4.42, 24.02], [3.42, 1.56, 24.02], [4.48, 5.97, 24.52], [1.89, 3.9, 24.85], [1.89, 2.07, 24.85], [3.5, 2.99, 24.98], [2.47, 0.0, 39.4], [1.6, 4.48, 38.1], [3.34, 4.48, 36.8], [2.46, 0.0, 34.35], [1.59, 4.48, 33.05], [3.33, 4.48, 31.76], [2.45, 0.0, 29.3], [1.56, 4.48, 28.03], [3.29, 4.48, 26.77], [2.47, 2.99, 39.4], [1.6, 1.5, 38.1], [3.34, 1.49, 36.8], [2.46, 2.99, 34.35], [1.59, 1.49, 33.05], [3.33, 1.49, 31.76], [2.44, 2.99, 29.33], [1.56, 1.5, 28.03], [3.29, 1.5, 26.77], [5.09, 1.5, 39.4], [4.22, 0.0, 38.1], [0.72, 0.0, 36.8], [5.08, 1.5, 34.35], [4.2, 0.0, 33.05], [0.71, 0.0, 31.76], [5.06, 1.49, 29.31], [4.21, 0.0, 28.02], [0.7, 0.0, 26.65], [5.09, 4.48, 39.4], [4.22, 2.99, 38.1], [0.72, 2.99, 36.8], [5.08, 4.48, 34.35], [4.2, 2.99, 33.05], [0.71, 2.99, 31.76], [5.06, 4.49, 29.31], [4.18, 2.99, 28.06], [0.68, 2.99, 26.75]], "largest_force_eV_per_A": 0.044}, "run_times": ["structure search with the learned potential PET-MAD and D3 (106 atoms): 309 s on 16 vCPUs (AMD EPYC).", "r²SCAN+rVV10 potentials and edges of a bulk crystal in our DFT code (14 atoms): 3 s on 16 vCPUs (AMD EPYC).", "HSE06 band edges of a bulk crystal in our DFT code (14 atoms): 8 s on 16 vCPUs (AMD EPYC).", "r²SCAN+rVV10 relaxation of a slab in our DFT code, 3 runs (36 to 106 atoms): 101 to 161 s each on 16 vCPUs (AMD EPYC, Intel Xeon).", "r²SCAN+rVV10 single point of a slab in our DFT code, 3 runs (36 to 106 atoms): 30 to 96 s each on 16 vCPUs (AMD EPYC, Intel Xeon)."]}